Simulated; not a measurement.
{"reaction": "InCl3 + CH3OH → In(CH3O)Cl2 + HCl", "what": "Protolysis in the gas: the CH3O of CH3OH takes the place of Cl on In, and that leaves with its H.", "about": "One reaction of two uncharged molecules in the gas. The first is a precursor for atomic layer or chemical vapour deposition, a fragment of one or the product of its earlier exchanges, and the other a co-reactant, etchant, by-product or radical that it may meet. Such reactions run where doses overlap, and are only analogues of those on a surface. The reaction was listed by rule, so the same pair may react faster in another way, and its molecules may never have been made. Each is taken as a monomer, though some, such as BH3 and many of Al's, dimerise. Formulas show which atoms are joined, and no multiple bonds.", "method": {"program": "PySCF 2.15.1, in Gaussian basis sets with density fitting. Elements beyond Kr have scalar-relativistic core potentials, and lighter ones no relativity.", "search": "The learned potential OrbMol-v2 searched each molecule's shapes, conformers and spins. It sought the path from random guesses with the bonds half made, and by drawing the free molecules together, and followed each saddle down on both sides. Isomers of one complex are taken to interconvert freely.", "structures": "The lowest few forms of each molecule and the lowest path's saddles were relaxed in ωB97X-D3(BJ), in def2-TZVP with def2-SVP on C and H. So were that path's intermediates, and the reactants' complex and the deepest one where the potential binds them by over 34 kJ/mol, in one whole spin. That functional also gave the harmonic vibrations (by finite differences), the dipoles, the Mayer bond orders and the Hirshfeld charges, whose free atoms are spherical, spin-restricted Hartree–Fock ones.", "energies": "Single points on those structures in def2-TZVPD, with no counterpoise correction. ωB97M-V is the main method, and each molecule has the spin that is lowest in it. Open shells are unrestricted, and so is a singlet saddle, pair's complex or molecule with a partly filled d shell, where ωB97X-D3(BJ) finds that lower. Those states were tested for stability only in that functional, from which the others start. The d⁰ molecules of Cr, Ru and Os were tested too, unless a doubt says otherwise, but are taken as open shells only where all four functionals prefer that by 8 kJ/mol or more, since exact exchange favours it. Other singlet molecules are restricted and untested. r²SCAN has no exact exchange, and usually puts barriers too low. Spin–orbit coupling is left out, but for the levels of free O, OH and halogen atoms, which are from separate first-order PBE0 runs in our DFT code.", "CCSD(T)": "On restricted Hartree–Fock orbitals with a frozen core, in def2-TZVPP, plus MP2's change on going to def2-QZVPP. It isn't extrapolated to a complete basis. Transition metals' outer s and p shells, and the d shells of Ga to Br and In to I, are correlated in these valence bases with no counterpoise correction, which overbinds their saddles and complexes (by up to 26 kJ/mol, or 39%, in a few tests in MP2).", "thermal_terms": "Ideal gases at 1 bar, of rigid rotors with unscaled harmonic vibrations, each in one conformer. The entropy of modes under about 100 cm⁻¹ is damped by Grimme's formula. All the methods share these terms.", "rates": "Transition-state theory from the free reactants over each saddle, with Eckart's tunnelling. That is in series with their meeting, as hard spheres 5 Å across, and with the products' parting, by detailed balance with such a meeting (or for a single product, with its falling apart at kT/h). They're forward rates, in the limit of high pressure, with any complex in a steady state. An error of 10 kJ/mol changes one eightfold at 300 °C. The shared entropies' error can be tenfold too, and isn't in the spread."}, "known_errors": ["Against measurements on small molecules, ωB97M-V missed three of our five marks. Its reaction enthalpies are off by 7 kJ/mol on average (8%) in 27 cases with no transition metal, which passed, and by 20 (24%) in 14 with one, which missed. Its 16 rates of abstraction are off threefold on average, which passed. Its 12 other rates are off twentyfold, and their changes between like cases by 106%, which missed. The worst are its only two of transition metals: Ti(NMe2)4 with NH3 is ten million times too slow, for no known reason, and Fe(CO)4 with H2, which changes spin, 20,000 times too fast. Its 20 activation energies are off by 7 kJ/mol (42%), which missed. In that order CCSD(T), which lacks that Ti case, is off by 6%, 16%, elevenfold, eightfold and 21%. Four more cases have no calculated rate. Nearly all the rates are of silanes and germanes, and none is of Mo, W, Ru, Rh or Ir, nor of an exchange between centres, a silylation, an addition to an oxo or a transfer of O.", "In 47 random cases with a rate, most of them small, a separate search from other random starts gave one over ten times higher in 1 (2%), by 300,000 times, and over ten times lower in 2.", "DFT refines only the potential's lowest saddle for a stage, unless that fails. "], "molecules": {"InCl3": {"spin": "singlet", "reacting_bonds": ["In–Cl 2.28 Å, order 1.06"], "charges_e": ["In +0.67"], "dipole_D": 0.01, "symmetry_number": 6}, "CH3OH": {"spin": "singlet", "reacting_bonds": ["H–O 0.96 Å, order 0.98"], "dipole_D": 1.78, "symmetry_number": 1}, "In(CH3O)Cl2": {"spin": "singlet", "reacting_bonds": ["In–O 1.95 Å, order 1.00"], "charges_e": ["In +0.72"], "dipole_D": 1.52, "symmetry_number": 1}, "HCl": {"spin": "singlet", "reacting_bonds": ["H–Cl 1.28 Å, order 0.99"], "dipole_D": 1.26, "symmetry_number": 1}}, "reaction_enthalpy_at_298_K_kJ_mol": {"ωB97M-V": 80.9, "PW6B95-D3(BJ)": 83.1, "PBE0-D3(BJ)": 84.2, "r²SCAN-D4": 77.5, "CCSD(T)": 75.0, "range": "9.2 kJ/mol, 11% of their mean size", "signs": "agree"}, "of_which_zero_point_kJ_mol": -11.2, "reaction_entropy_at_298_K_J_mol_K": -0.5, "ωB97M-V_reaction_free_energy_at_1_bar_kJ_mol": {"100 °C": 81.6, "200 °C": 82.3, "300 °C": 82.9, "400 °C": 83.5}, "paths": [{"whole_spin": "singlet", "tries": 64, "path": "The lowest found. A lower one may exist.", "stages": [{"no_barrier": "On the potential the free products can fall together into the reactants' complex with no barrier. ωB97X-D3(BJ) single points at 23 places on that approach, from +1 to -201 kJ/mol over those molecules in their lowest spins, show none over 4 kJ/mol, though one between two of them wouldn't show, and that functional and basis tend to bind more than ωB97M-V does."}], "lowest_complexes_found": [{"what": "the reactants' complex", "enthalpy_over_the_free_reactants_at_298_K_kJ_mol": {"ωB97M-V": -92.7, "PW6B95-D3(BJ)": -83.1, "PBE0-D3(BJ)": -86.4, "r²SCAN-D4": -91.8, "range": "9.6 kJ/mol, 11% of their mean size", "signs": "agree"}, "entropy_at_298_K_J_mol_K": -135.2, "parting": ["In–Cl 2.31 Å, order 0.99", "H–O 0.97 Å, order 0.94"], "forming": ["In–O 2.25 Å, order 0.31", "H–Cl 3.30 Å, order 0.00"], "charge_on_the_first_reactants_atoms_e": -0.25}]}], "rates": {"no_saddle": "The methods enter only by the reaction's free energy, so their agreement says nothing of the rate's error.", "°C": [100, 200, 300, 400], "log10_rate_constant_cm3_per_molecule_and_s": {"ωB97M-V": [-20.8, -18.4, -16.9, -15.8], "PW6B95-D3(BJ)": [-21.1, -18.7, -17.1, -15.9], "PBE0-D3(BJ)": [-21.3, -18.8, -17.2, -16.0], "r²SCAN-D4": [-20.3, -18.1, -16.6, -15.5], "CCSD(T)": [-20.0, -17.8, -16.3, -15.3], "range": [1.3, 1.0, 0.9, 0.7]}, "ωB97M-V_log10_chance_per_collision": [-11.4, -9.1, -7.6, -6.5], "ωB97M-V_limited_at_300_°C_by": "the products' parting, so this is only a ceiling, and the need to line up can make the real rate far lower"}, "run_times": ["search over shapes, conformers and spins, with the learned potential OrbMol-v2, 4 runs (2 to 8 atoms): 10 to 19 s each on 4 vCPUs (AMD EPYC).", "ωB97X-D3(BJ) relaxations and vibrations, and single points in four functionals, in PySCF, 2 runs (4 to 8 atoms): 74 to 131 s each on 8 vCPUs (AMD EPYC).", "ωB97X-D3(BJ) relaxations and vibrations, and single points in four functionals, in PySCF, 2 runs (2 to 6 atoms): 8 to 31 s each on 4 vCPUs (AMD EPYC).", "search for a reaction's path, with the learned potential OrbMol-v2 (10 atoms): 206 s on 16 vCPUs (AMD EPYC).", "ωB97X-D3(BJ) single points along a path, in PySCF (10 atoms): 213 s on 8 vCPUs (AMD EPYC).", "ωB97X-D3(BJ) relaxation of a complex, its vibrations, and single points in four functionals, in PySCF (10 atoms): 514 s on 8 vCPUs (AMD EPYC).", "CCSD(T) in a triple-zeta basis, and MP2 in that and a quadruple-zeta one, in PySCF, 2 runs (4 to 8 atoms): 120 to 319 s each on 8 vCPUs (AMD EPYC).", "CCSD(T) in a triple-zeta basis, and MP2 in that and a quadruple-zeta one, in PySCF, 2 runs (2 to 6 atoms): 4 to 21 s each on 4 vCPUs (AMD EPYC)."]}